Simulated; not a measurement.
{"material": "a (111) superlattice of perovskite SrTiO₃ and SrHfO₃, with 3 and 1 planes of cations in turn, stress-free", "wanted": "its energy against competing phases", "series": ["a (111) superlattice of perovskite SrTiO₃ and another oxide, with 3 and 1 planes of cations in turn, stress-free: that oxide changes", "a (111) superlattice of perovskite SrTiO₃ and SrHfO₃, stress-free: the number of planes of each changes", "a (hkl) superlattice of perovskite SrTiO₃ and SrHfO₃, with 3 and 1 planes of cations in turn, stress-free: the layers' plane changes"], "method": "Plane-wave PAW DFT in VASP 6.6.1 (a patched build, r10), at 0 K and without spin, in a neutral periodic cell, Sr₈Ti₆Hf₂O₂₄. It has a cutoff of 600 eV, mostly the GW potentials, a correction for Pulay stress, and 8 k-points, moved a quarter of a step off Γ. The learned potential PET-MAD searched for distortions from 34 shaken starts, and PBEsol relaxed its lowest 3 minima and went on from the lowest. Each functional relaxed the atoms and the lattice itself, and went on downhill wherever a vibration at Γ was unstable, alone or with a strain, whose stiffness was taken from the learned potential. So only distortions with this cell's period were tried. Each other phase has its own search and relaxations, in a cell and on a k-mesh of its own. HSE06's energies are for the r²SCAN+rVV10 structures, as PBEsol's on a fine k-mesh plus the hybrid's change from it on a coarse one.", "definitions": "A formula unit is that of the undoped host, SrTiO₃, with its share of any added or missing atoms. Energies have no zero-point or thermal part, and no surfaces. A cell's framework is the bonds of the cations on Ti's sites, up to 1.3 times each one's mean length. The cell counts as its phase while it keeps most of the ideal framework's bonds, gains few others, and keeps roughly its shape, so it may be tilted, distorted, or rebuilt around a dopant. Coordinations are Hoppe's effective ones. Other compounds of these elements, which weren't tried, may lie lower.", "known_errors": ["These energies have no check against measurements for such oxides.", "No superlattice has a check against measurements.", "In four cases, finer k-meshes moved these energies by up to 1.5 meV per formula unit (6% of that difference), and HSE06's by up to 4 meV (1% of that one).", "The learned potential slightly favours polar forms. Of the first 135 cells that were searched again from another seed, two ended lower, by 1 and 4 meV per formula unit. "], "a_formula_unit_could_split_into": {"perovskite SrTiO₃": 0.75, "perovskite SrHfO₃": 0.25}, "its energy over the compounds into which it could split, in meV per formula unit": {"r²SCAN+rVV10": 54.9, "PBEsol": 56.2, "LDA": 59.6, "HSE06": 57.8, "methods_agree_on_the_sign": "yes"}, "each_phase_in_r²SCAN+rVV10": {"perovskite": {"space_group": "P-1", "a_b_c_A": [3.93, 3.967, 3.933], "volume_per_formula_unit_A3": 61.32, "mean_bond_A_and_coordination": {"Sr": [2.739, 10.8], "Ti": [1.959, 6.0], "Hf": [2.053, 6.0]}, "framework's_bonds": {"ideal": 48, "lost": 0, "new": 0}, "largest_shift_from_an_ideal_site_A": 0.3, "HSE06_gap_eV": 3.82}, "perovskite SrTiO₃": {"space_group": "Cc", "a_b_c_A": [3.899, 3.899, 3.894], "volume_per_formula_unit_A3": 59.2, "mean_bond_A_and_coordination": {"Sr": [2.743, 11.7], "Ti": [1.949, 5.9]}, "framework's_bonds": {"ideal": 24, "lost": 0, "new": 0}, "largest_shift_from_an_ideal_site_A": 0.13, "HSE06_gap_eV": 3.49}, "perovskite SrHfO₃": {"space_group": "Pnma", "a_b_c_A": [4.078, 4.078, 4.071], "volume_per_formula_unit_A3": 67.69, "mean_bond_A_and_coordination": {"Sr": [2.687, 8.2], "Hf": [2.078, 6.0]}, "framework's_bonds": {"ideal": 24, "lost": 0, "new": 0}, "largest_shift_from_an_ideal_site_A": 0.41, "HSE06_gap_eV": 5.86}}, "run_times": ["a search with the learned potential PET-MAD, 3 runs (20 to 40 atoms): 61 to 208 s each on 16 vCPUs (AMD EPYC, Intel Xeon).", "PBEsol relaxation in VASP, 5 runs (40 atoms): 294 to 1,316 s each on 32 vCPUs (AMD EPYC, Intel Xeon).", "PBEsol forces on displaced atoms in VASP, 4 runs (40 atoms): 1,552 to 2,182 s each on 32 vCPUs (AMD EPYC).", "r²SCAN+rVV10 relaxation in VASP, 2 runs (40 atoms): 822 to 1,369 s each on 32 vCPUs (AMD EPYC).", "PBEsol permittivity and Born charges by perturbation theory in VASP, 2 runs (40 atoms): 2,336 to 2,435 s each on 32 vCPUs (Intel Xeon).", "r²SCAN+rVV10 forces on displaced atoms in VASP, 5 runs (40 atoms): 893 to 1,164 s each on 32 vCPUs (AMD EPYC, Intel Xeon).", "r²SCAN+rVV10 relaxation under constant forces in VASP, 2 runs (40 atoms): 1,268 to 1,947 s each on 32 vCPUs (AMD EPYC).", "r²SCAN+rVV10 levels on a fine mesh in VASP (40 atoms): 993 s on 32 vCPUs (AMD EPYC).", "PBEsol relaxation under constant forces in VASP (40 atoms): 699 s on 32 vCPUs (AMD EPYC).", "PBEsol levels on a fine mesh in VASP, 2 runs (40 atoms): 337 to 544 s each on 32 vCPUs (Intel Xeon).", "LDA relaxation in VASP (40 atoms): 1,028 s on 32 vCPUs (AMD EPYC).", "LDA forces on displaced atoms in VASP, 3 runs (40 atoms): 232 to 1,128 s each on 32 vCPUs (AMD EPYC).", "LDA permittivity and Born charges by perturbation theory in VASP (40 atoms): 2,594 s on 32 vCPUs (AMD EPYC).", "LDA relaxation under constant forces in VASP (40 atoms): 401 s on 32 vCPUs (AMD EPYC).", "LDA levels on a fine mesh in VASP (40 atoms): 778 s on 32 vCPUs (AMD EPYC).", "HSE06 single point in VASP, 3 runs (20 to 40 atoms): 371 to 1,665 s each on 32 vCPUs (AMD EPYC).", "dielectric-dependent hybrid single point in VASP (40 atoms): 2,365 s on 32 vCPUs (Intel Xeon).", "PBEsol relaxation in VASP, 4 runs (20 atoms): 121 to 316 s each on 16 vCPUs (AMD EPYC, Intel Xeon).", "PBEsol forces on displaced atoms in VASP, 4 runs (20 atoms): 451 to 1,289 s each on 16 vCPUs (AMD EPYC, Intel Xeon).", "r²SCAN+rVV10 relaxation in VASP, 3 runs (20 atoms): 293 to 1,237 s each on 16 vCPUs (AMD EPYC).", "PBEsol permittivity and Born charges by perturbation theory in VASP, 2 runs (20 atoms): 544 to 1,308 s each on 16 vCPUs (AMD EPYC).", "r²SCAN+rVV10 forces on displaced atoms in VASP, 5 runs (20 atoms): 593 to 840 s each on 16 vCPUs (AMD EPYC).", "LDA relaxation in VASP, 2 runs (20 atoms): 301 to 856 s each on 16 vCPUs (AMD EPYC).", "LDA forces on displaced atoms in VASP, 5 runs (20 atoms): 120 to 584 s each on 16 vCPUs (AMD EPYC).", "PBEsol levels on a fine mesh in VASP, 2 runs (20 atoms): 176 to 229 s each on 16 vCPUs (AMD EPYC)."]}